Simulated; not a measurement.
{"reaction": "SiCl(CH3)3 + BH3 → SiHCl(CH3)2 + BH2CH3", "what": "Exchange of ligands in the gas: CH3 on Si changes places with H on the B of BH3.", "about": "One reaction of two uncharged molecules in the gas. The first is a precursor for atomic layer or chemical vapour deposition, a fragment of one or the product of its earlier exchanges, and the other a co-reactant, etchant, by-product or radical that it may meet. Such reactions run where doses overlap, and are only analogues of those on a surface. The reaction was listed by rule, so the same pair may react faster in another way, and its molecules may never have been made. Each is taken as a monomer, though some, such as BH3 and many of Al's, dimerise. Formulas show which atoms are joined, and no multiple bonds.", "method": {"program": "PySCF 2.15.1, in Gaussian basis sets with density fitting. Elements beyond Kr have scalar-relativistic core potentials, and lighter ones no relativity.", "search": "The learned potential OrbMol-v2 searched each molecule's shapes, conformers and spins. It sought the path from random guesses with the bonds half made, and by drawing the free molecules together, and followed each saddle down on both sides. Isomers of one complex are taken to interconvert freely.", "structures": "The lowest few forms of each molecule and the lowest path's saddles were relaxed in ωB97X-D3(BJ), in def2-TZVP with def2-SVP on C and H. So were that path's intermediates, and the reactants' complex and the deepest one where the potential binds them by over 34 kJ/mol, in one whole spin. That functional also gave the harmonic vibrations (by finite differences), the dipoles, the Mayer bond orders and the Hirshfeld charges, whose free atoms are spherical, spin-restricted Hartree–Fock ones.", "energies": "Single points on those structures in def2-TZVPD, with no counterpoise correction. ωB97M-V is the main method, and each molecule has the spin that is lowest in it. Open shells are unrestricted, and so is a singlet saddle, pair's complex or molecule with a partly filled d shell, where ωB97X-D3(BJ) finds that lower. Those states were tested for stability only in that functional, from which the others start. The d⁰ molecules of Cr, Ru and Os were tested too, unless a doubt says otherwise, but are taken as open shells only where all four functionals prefer that by 8 kJ/mol or more, since exact exchange favours it. Other singlet molecules are restricted and untested. r²SCAN has no exact exchange, and usually puts barriers too low. Spin–orbit coupling is left out, but for the levels of free O, OH and halogen atoms, which are from separate first-order PBE0 runs in our DFT code.", "CCSD(T)": "On restricted Hartree–Fock orbitals with a frozen core, in def2-TZVPP, plus MP2's change on going to def2-QZVPP. It isn't extrapolated to a complete basis. Transition metals' outer s and p shells, and the d shells of Ga to Br and In to I, are correlated in these valence bases with no counterpoise correction, which overbinds their saddles and complexes (by up to 26 kJ/mol, or 39%, in a few tests in MP2).", "thermal_terms": "Ideal gases at 1 bar, of rigid rotors with unscaled harmonic vibrations, each in one conformer. The entropy of modes under about 100 cm⁻¹ is damped by Grimme's formula. All the methods share these terms.", "rates": "Transition-state theory from the free reactants over each saddle, with Eckart's tunnelling. That is in series with their meeting, as hard spheres 5 Å across, and with the products' parting, by detailed balance with such a meeting (or for a single product, with its falling apart at kT/h). They're forward rates, in the limit of high pressure, with any complex in a steady state. An error of 10 kJ/mol changes one eightfold at 300 °C. The shared entropies' error can be tenfold too, and isn't in the spread."}, "known_errors": ["Against measurements on small molecules, ωB97M-V missed three of our five marks. Its reaction enthalpies are off by 7 kJ/mol on average (8%) in 27 cases with no transition metal, which passed, and by 20 (24%) in 14 with one, which missed. Its 16 rates of abstraction are off threefold on average, which passed. Its 12 other rates are off twentyfold, and their changes between like cases by 106%, which missed. The worst are its only two of transition metals: Ti(NMe2)4 with NH3 is ten million times too slow, for no known reason, and Fe(CO)4 with H2, which changes spin, 20,000 times too fast. Its 20 activation energies are off by 7 kJ/mol (42%), which missed. In that order CCSD(T), which lacks that Ti case, is off by 6%, 16%, elevenfold, eightfold and 21%. Four more cases have no calculated rate. Nearly all the rates are of silanes and germanes, and none is of Mo, W, Ru, Rh or Ir, nor of an exchange between centres, a silylation, an addition to an oxo or a transfer of O.", "In 47 random cases with a rate, most of them small, a separate search from other random starts gave one over ten times higher in 1 (2%), by 300,000 times, and over ten times lower in 2.", "DFT refines only the potential's lowest saddle for a stage, unless that fails. "], "molecules": {"SiCl(CH3)3": {"spin": "singlet", "reacting_bonds": ["Si–C 1.86 Å, order 1.15"], "charges_e": ["Si +0.39"], "dipole_D": 2.32, "symmetry_number": 3}, "BH3": {"spin": "singlet", "reacting_bonds": ["B–H 1.20 Å, order 0.98"], "charges_e": ["B +0.18"], "dipole_D": 0.0, "symmetry_number": 6}, "SiHCl(CH3)2": {"spin": "singlet", "reacting_bonds": ["Si–H 1.48 Å, order 0.95"], "charges_e": ["Si +0.37"], "dipole_D": 2.2, "symmetry_number": 1}, "BH2CH3": {"spin": "singlet", "reacting_bonds": ["B–C 1.56 Å, order 1.16"], "charges_e": ["B +0.18"], "dipole_D": 0.71, "symmetry_number": 1}}, "reaction_enthalpy_at_298_K_kJ_mol": {"ωB97M-V": -2.9, "PW6B95-D3(BJ)": -6.6, "PBE0-D3(BJ)": -6.3, "r²SCAN-D4": -6.2, "CCSD(T)": -0.9, "range": "5.7 kJ/mol, of values near zero", "signs": "too near zero to tell"}, "of_which_zero_point_kJ_mol": 3.0, "reaction_entropy_at_298_K_J_mol_K": 32.6, "ωB97M-V_reaction_free_energy_at_1_bar_kJ_mol": {"100 °C": -15.1, "200 °C": -18.2, "300 °C": -21.2, "400 °C": -24.2}, "paths": [{"whole_spin": "singlet", "tries": 128, "path": "The lowest found. A lower one may exist.", "stages": [{"saddle_between": "the reactants' complex and the products' complex, by descents on the potential, whose saddle is like this one", "imaginary_mode_cm-1": "152i", "enthalpy_over_the_free_reactants_at_298_K_kJ_mol": {"ωB97M-V": 50.7, "PW6B95-D3(BJ)": 38.5, "PBE0-D3(BJ)": 29.5, "r²SCAN-D4": 34.3, "CCSD(T)": 59.2, "range": "29.7 kJ/mol, 70% of their mean size", "signs": "agree"}, "of_which_zero_point_kJ_mol": 19.8, "entropy_at_298_K_J_mol_K": -152.3, "parting": ["Si–C 2.39 Å, order 0.32", "B–H 1.25 Å, order 0.47"], "forming": ["Si–H 1.66 Å, order 0.45", "B–C 1.68 Å, order 0.85"], "other_bonds_between_the_two": ["Si–B 2.22 Å, order 0.33"], "charge_on_the_first_reactants_atoms_e": 0.21, "structure_Å": "C 0.00 0.00 0.00; H 1.00 -0.09 0.45; H -0.43 0.96 0.32; H 0.08 0.01 -1.10; Si -1.11 -1.38 0.57; C -0.56 -3.14 0.38; H 0.42 -3.30 0.87; H -1.29 -3.82 0.86; H -0.49 -3.41 -0.68; C -2.92 -1.24 2.12; H -3.39 -1.25 3.11; H -3.27 -2.15 1.62; H -3.30 -0.36 1.60; Cl -2.65 -1.21 -0.84; B -1.36 -1.19 2.76; H -0.35 -1.22 2.03; H -1.20 -0.12 3.30; H -1.18 -2.18 3.42"}], "lowest_complexes_found": [{"what": "the reactants' complex", "enthalpy_over_the_free_reactants_at_298_K_kJ_mol": {"ωB97M-V": -24.6, "PW6B95-D3(BJ)": -29.0, "PBE0-D3(BJ)": -32.5, "r²SCAN-D4": -30.9, "range": "7.9 kJ/mol, 27% of their mean size", "signs": "agree"}, "entropy_at_298_K_J_mol_K": -117.2, "parting": ["Si–C 1.85 Å, order 1.18", "B–H 1.20 Å, order 0.95"], "forming": ["Si–H 3.14 Å, order 0.00", "B–C 3.54 Å, order 0.00"], "other_bonds_between_the_two": ["Cl–B 2.23 Å, order 0.42"], "charge_on_the_first_reactants_atoms_e": 0.27}]}], "rates": {"°C": [100, 200, 300, 400], "log10_rate_constant_cm3_per_molecule_and_s": {"ωB97M-V": [-21.5, -19.9, -18.8, -18.1], "PW6B95-D3(BJ)": [-19.8, -18.5, -17.7, -17.1], "PBE0-D3(BJ)": [-18.5, -17.6, -16.9, -16.4], "r²SCAN-D4": [-19.2, -18.1, -17.3, -16.8], "CCSD(T)": [-22.7, -20.8, -19.6, -18.7], "range": [4.2, 3.2, 2.7, 2.3]}, "ωB97M-V_log10_chance_per_collision": [-12.3, -10.8, -9.7, -9.0], "ωB97M-V_limited_at_300_°C_by": "a saddle", "ωB97M-V_tunnelling_factor_at_the_highest_saddle": [1.0, 1.0, 1.0, 1.0]}, "run_times": ["search over shapes, conformers and spins, with the learned potential OrbMol-v2, 4 runs (4 to 14 atoms): 12 to 29 s each on 4 vCPUs (AMD EPYC, Intel Xeon).", "ωB97X-D3(BJ) relaxations and vibrations, and single points in four functionals, in PySCF (14 atoms): 279 s on 8 vCPUs (Intel Xeon).", "ωB97X-D3(BJ) relaxations and vibrations, and single points in four functionals, in PySCF, 3 runs (4 to 11 atoms): 14 to 248 s each on 4 vCPUs (AMD EPYC, Intel Xeon).", "search for a reaction's path, with the learned potential OrbMol-v2, 2 runs (18 atoms): 331 to 457 s each on 16 vCPUs (AMD EPYC, Intel Xeon).", "ωB97X-D3(BJ) saddle search and vibrations, and single points in four functionals, in PySCF (18 atoms): 644 s on 8 vCPUs (AMD EPYC).", "ωB97X-D3(BJ) relaxation of a complex, its vibrations, and single points in four functionals, in PySCF (18 atoms): 608 s on 8 vCPUs (AMD EPYC).", "CCSD(T) in a triple-zeta basis, and MP2 in that and a quadruple-zeta one, in PySCF, 2 runs (14 to 18 atoms): 504 to 2,095 s each on 16 vCPUs (AMD EPYC).", "CCSD(T) in a triple-zeta basis, and MP2 in that and a quadruple-zeta one, in PySCF, 2 runs (4 to 7 atoms): 5 to 24 s each on 4 vCPUs (AMD EPYC).", "CCSD(T) in a triple-zeta basis, and MP2 in that and a quadruple-zeta one, in PySCF (11 atoms): 328 s on 8 vCPUs (AMD EPYC)."]}